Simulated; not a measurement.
{"reaction": "SiHCl3 + CH3C(O)OH → SiCl3OC(CH3)(O) + H2", "what": "Protolysis in the gas: the CH3C(O)O of CH3C(O)OH takes the place of H on Si, and that leaves with its H.", "about": "One reaction of two uncharged molecules in the gas. The first is a precursor for atomic layer or chemical vapour deposition, a fragment of one or the product of its earlier exchanges, and the other a co-reactant, etchant, by-product or radical that it may meet. Such reactions run where doses overlap, and are only analogues of those on a surface. The reaction was listed by rule, so the same pair may react faster in another way, and its molecules may never have been made. Each is taken as a monomer, though some, such as BH3 and many of Al's, dimerise. Formulas show which atoms are joined, and no multiple bonds.", "method": {"program": "PySCF 2.15.1, in Gaussian basis sets with density fitting. Elements beyond Kr have scalar-relativistic core potentials, and lighter ones no relativity.", "search": "The learned potential OrbMol-v2 searched each molecule's shapes, conformers and spins. It sought the path from random guesses with the bonds half made, and by drawing the free molecules together, and followed each saddle down on both sides. Isomers of one complex are taken to interconvert freely.", "structures": "The lowest few forms of each molecule and the lowest path's saddles were relaxed in ωB97X-D3(BJ), in def2-TZVP with def2-SVP on C and H. So were that path's intermediates, and the reactants' complex and the deepest one where the potential binds them by over 34 kJ/mol, in one whole spin. That functional also gave the harmonic vibrations (by finite differences), the dipoles, the Mayer bond orders and the Hirshfeld charges, whose free atoms are spherical, spin-restricted Hartree–Fock ones.", "energies": "Single points on those structures in def2-TZVPD, with no counterpoise correction. ωB97M-V is the main method, and each molecule has the spin that is lowest in it. Open shells are unrestricted, and so is a singlet saddle, pair's complex or molecule with a partly filled d shell, where ωB97X-D3(BJ) finds that lower. Those states were tested for stability only in that functional, from which the others start. The d⁰ molecules of Cr, Ru and Os were tested too, unless a doubt says otherwise, but are taken as open shells only where all four functionals prefer that by 8 kJ/mol or more, since exact exchange favours it. Other singlet molecules are restricted and untested. r²SCAN has no exact exchange, and usually puts barriers too low. Spin–orbit coupling is left out, but for the levels of free O, OH and halogen atoms, which are from separate first-order PBE0 runs in our DFT code.", "CCSD(T)": "On restricted Hartree–Fock orbitals with a frozen core, in def2-TZVPP, plus MP2's change on going to def2-QZVPP. It isn't extrapolated to a complete basis. Transition metals' outer s and p shells, and the d shells of Ga to Br and In to I, are correlated in these valence bases with no counterpoise correction, which overbinds their saddles and complexes (by up to 26 kJ/mol, or 39%, in a few tests in MP2).", "thermal_terms": "Ideal gases at 1 bar, of rigid rotors with unscaled harmonic vibrations, each in one conformer. The entropy of modes under about 100 cm⁻¹ is damped by Grimme's formula. All the methods share these terms.", "rates": "Transition-state theory from the free reactants over each saddle, with Eckart's tunnelling. That is in series with their meeting, as hard spheres 5 Å across, and with the products' parting, by detailed balance with such a meeting (or for a single product, with its falling apart at kT/h). They're forward rates, in the limit of high pressure, with any complex in a steady state. An error of 10 kJ/mol changes one eightfold at 300 °C. The shared entropies' error can be tenfold too, and isn't in the spread."}, "known_errors": ["Against measurements on small molecules, ωB97M-V missed three of our five marks. Its reaction enthalpies are off by 7 kJ/mol on average (8%) in 27 cases with no transition metal, which passed, and by 20 (24%) in 14 with one, which missed. Its 16 rates of abstraction are off threefold on average, which passed. Its 12 other rates are off twentyfold, and their changes between like cases by 106%, which missed. The worst are its only two of transition metals: Ti(NMe2)4 with NH3 is ten million times too slow, for no known reason, and Fe(CO)4 with H2, which changes spin, 20,000 times too fast. Its 20 activation energies are off by 7 kJ/mol (42%), which missed. In that order CCSD(T), which lacks that Ti case, is off by 6%, 16%, elevenfold, eightfold and 21%. Four more cases have no calculated rate. Nearly all the rates are of silanes and germanes, and none is of Mo, W, Ru, Rh or Ir, nor of an exchange between centres, a silylation, an addition to an oxo or a transfer of O.", "In 47 random cases with a rate, most of them small, a separate search from other random starts gave one over ten times higher in 1 (2%), by 300,000 times, and over ten times lower in 2.", "DFT refines only the potential's lowest saddle for a stage, unless that fails. "], "molecules": {"SiHCl3": {"spin": "singlet", "reacting_bonds": ["Si–H 1.47 Å, order 0.94"], "charges_e": ["Si +0.35"], "dipole_D": 0.83, "symmetry_number": 3}, "CH3C(O)OH": {"spin": "singlet", "reacting_bonds": ["H–O 0.97 Å, order 0.95"], "dipole_D": 1.77, "symmetry_number": 1}, "SiCl3OC(CH3)(O)": {"spin": "singlet", "reacting_bonds": ["Si–O 1.65 Å, order 1.11; summed over that group's 2 donor atoms, 1.18"], "charges_e": ["Si +0.41"], "dipole_D": 2.56, "symmetry_number": 1}, "H2": {"spin": "singlet", "reacting_bonds": ["H–H 0.76 Å, order 1.00"], "dipole_D": 0.0, "symmetry_number": 2}}, "reaction_enthalpy_at_298_K_kJ_mol": {"ωB97M-V": -78.9, "PW6B95-D3(BJ)": -76.1, "PBE0-D3(BJ)": -68.8, "r²SCAN-D4": -81.9, "CCSD(T)": -79.4, "range": "13.1 kJ/mol, 17% of their mean size", "signs": "agree"}, "of_which_zero_point_kJ_mol": -21.3, "reaction_entropy_at_298_K_J_mol_K": -50.4, "ωB97M-V_reaction_free_energy_at_1_bar_kJ_mol": {"100 °C": -59.7, "200 °C": -54.5, "300 °C": -49.6, "400 °C": -44.9}, "paths": [{"whole_spin": "singlet", "tries": 192, "path": "The lowest found. A lower one may exist.", "stages": [{"saddle_between": "the reactants' complex and the products' complex, by descents in DFT", "imaginary_mode_cm-1": "824i", "enthalpy_over_the_free_reactants_at_298_K_kJ_mol": {"ωB97M-V": 80.0, "PW6B95-D3(BJ)": 77.5, "PBE0-D3(BJ)": 67.4, "r²SCAN-D4": 59.9, "CCSD(T)": 87.4, "range": "27.5 kJ/mol, 37% of their mean size", "signs": "agree"}, "of_which_zero_point_kJ_mol": -5.5, "entropy_at_298_K_J_mol_K": -172.0, "parting": ["Si–H 1.64 Å, order 0.56", "H–O 1.18 Å, order 0.49"], "forming": ["Si–O 1.76 Å, order 0.85; summed over that group's 2 donor atoms, 0.88", "H–H 1.02 Å, order 0.40"], "other_bonds_between_the_two": ["Si–H 2.25 Å, order 0.13"], "charge_on_the_first_reactants_atoms_e": -0.21, "structure_Å": "Cl 0.00 0.00 0.00; Si 0.49 0.79 1.88; H 0.86 1.43 3.34; Cl -0.07 -0.86 2.98; Cl 2.44 1.29 1.42; C -2.18 3.87 2.08; H -3.08 3.28 1.85; H -2.40 4.61 2.86; H -1.87 4.37 1.15; C -1.10 2.95 2.51; O -0.73 2.04 1.67; O -0.58 3.05 3.65; H 0.24 2.20 3.61"}]}], "rates": {"°C": [100, 200, 300, 400], "log10_rate_constant_cm3_per_molecule_and_s": {"ωB97M-V": [-26.5, -24.1, -22.6, -21.4], "PW6B95-D3(BJ)": [-26.2, -23.9, -22.3, -21.2], "PBE0-D3(BJ)": [-24.7, -22.7, -21.4, -20.4], "r²SCAN-D4": [-23.7, -21.9, -20.7, -19.9], "CCSD(T)": [-27.5, -25.0, -23.2, -22.0], "range": [3.8, 3.1, 2.5, 2.1]}, "ωB97M-V_log10_chance_per_collision": [-17.0, -14.7, -13.2, -12.1], "ωB97M-V_limited_at_300_°C_by": "a saddle", "ωB97M-V_tunnelling_factor_at_the_highest_saddle": [1.6, 1.3, 1.2, 1.1]}, "run_times": ["search over shapes, conformers and spins, with the learned potential OrbMol-v2, 4 runs (2 to 11 atoms): 12 to 40 s each on 4 vCPUs (AMD EPYC, Intel Xeon).", "ωB97X-D3(BJ) relaxations and vibrations, and single points in four functionals, in PySCF, 2 runs (5 to 11 atoms): 83 to 605 s each on 8 vCPUs (AMD EPYC, Intel Xeon).", "ωB97X-D3(BJ) relaxations and vibrations, and single points in four functionals, in PySCF, 2 runs (2 to 8 atoms): 8 to 142 s each on 4 vCPUs (AMD EPYC).", "search for a reaction's path, with the learned potential OrbMol-v2, 2 runs (13 atoms): 286 to 336 s each on 16 vCPUs (AMD EPYC, Intel Xeon).", "ωB97X-D3(BJ) saddle search and vibrations, and single points in four functionals, in PySCF (13 atoms): 3,084 s on 8 vCPUs (Intel Xeon).", "CCSD(T) in a triple-zeta basis, and MP2 in that and a quadruple-zeta one, in PySCF, 2 runs (11 to 13 atoms): 1,500 to 1,666 s each on 16 vCPUs (AMD EPYC).", "CCSD(T) in a triple-zeta basis, and MP2 in that and a quadruple-zeta one, in PySCF, 2 runs (2 to 5 atoms): 4 to 143 s each on 4 vCPUs (AMD EPYC).", "CCSD(T) in a triple-zeta basis, and MP2 in that and a quadruple-zeta one, in PySCF (8 atoms): 94 s on 8 vCPUs (AMD EPYC)."]}